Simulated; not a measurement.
{"series": "Adsorption of OHx on Pt(111), with a quarter layer of O in fcc hollows (2×2)", "what_changes": "the number of H", "about": "These values are gathered from the members' own records, and the series may have further members that aren't given here. A pair of members is compared in the methods that have both. The methods disagree on it if two put it in opposite orders, each by more than any stated margin, and it's otherwise too close to tell if one is within that margin. Signs are counted likewise. A percentage is null where the mean size is within the margin. Agreement between methods doesn't show that they're right.", "quantities": [{"quantity": "adsorption energy, in eV", "methods_and_checks": ["Plane-wave PAW DFT, with one adsorbate in a periodic slab's cell. A learned potential proposed the poses, r²SCAN+rVV10 relaxed the best, and the other functionals took its lowest structure, which they relaxed again on metals and left as it was elsewhere, so another form may be lower in them. Each value is for the lowest structure found in which the adsorbate stays whole, counted from the clean slab and the free adsorbate, and is negative for binding. A member that reacted in every start, or in effect in its lowest structure, is missing. Reactions weren't searched for and no barrier was calculated, so a member with no remark on a lower product may be only metastable too. Members can also differ in their cell, as each one's coverage shows, and unlike surfaces in their slab's thickness and in how fully they're ended."], "members": [{"member": "O", "note": "0.9 per nm²; O bonded to the surface's Pt at 2.00 Å; its class is unchecked against measurements", "r²SCAN+rVV10": -3.63, "rev-vdW-DF2": -3.84, "vdW-DF2": -3.57, "RPBE": -3.24}, {"member": "OH", "note": "0.9 per nm²; O bonded to the surface's Pt at 1.97 Å; its class is unchecked against measurements; its own record has a doubt", "r²SCAN+rVV10": -2.24, "rev-vdW-DF2": -2.35, "vdW-DF2": -1.98, "RPBE": -1.83}, {"member": "H2O", "note": "0.9 per nm²; O bonded to the surface's Pt at 2.32 Å; its class is unchecked against measurements", "r²SCAN+rVV10": -0.62, "rev-vdW-DF2": -0.48, "vdW-DF2": -0.36, "RPBE": -0.09}], "agreement": {"margin": 0.05, "all methods": {"on_each_member's_sign": {"agree": 3, "disagree": 0}, "on_each_pair's_order": {"agree": 3, "disagree": 0}}, "rev-vdW-DF2 against r²SCAN+rVV10": {"on_each_member's_sign": {"agree": 3, "disagree": 0}, "on_each_pair's_order": {"agree": 3, "disagree": 0}, "mean_difference": -0.06, "mean_absolute_difference_as_percent_of_the_mean_size": 7.1, "mean_absolute_difference_in_changes_between_members_as_percent_of_their_mean_size": 11.6}, "vdW-DF2 against r²SCAN+rVV10": {"on_each_member's_sign": {"agree": 3, "disagree": 0}, "on_each_pair's_order": {"agree": 3, "disagree": 0}, "mean_difference": 0.193, "mean_absolute_difference_as_percent_of_the_mean_size": 8.9, "mean_absolute_difference_in_changes_between_members_as_percent_of_their_mean_size": 6.6}, "RPBE against r²SCAN+rVV10": {"on_each_member's_sign": {"agree": 3, "disagree": 0}, "on_each_pair's_order": {"agree": 3, "disagree": 0}, "mean_difference": 0.443, "mean_absolute_difference_as_percent_of_the_mean_size": 20.5, "mean_absolute_difference_in_changes_between_members_as_percent_of_their_mean_size": 4.7}}}]}